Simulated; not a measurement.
{"formula": "Ba2CmRuO6", "space_group": "Fm-3m", "property": "magnetic ordering temperature, exchange couplings and magnons", "method": {"name": "r²SCAN linear response, with a classical Monte Carlo", "program": "The DFT code and UppASD 6.0.2", "known_error": "On insulators it came within a fifth of the measured ordering temperature for 10 of 16 in our first test, but within a quarter for only 3 of 11 in a second, where it gave 0.5 to 5 times the measured one."}, "notes": ["The spins are turned slightly, with all the electrons free to relax, and the energy is mapped on E = −Σ J e·e over pairs of unit vectors, so a positive J favours parallel spins.", "The response is on a k-mesh of 216 points, with 112 empty bands and a smearing of 0.05 eV.", "The Curie–Weiss temperature is much rougher than an ordering temperature, and can have the wrong sign where couplings compete.", "The remaining notes are on the crystal's structure and ground state.", "Nearly all the compounds of Cm from which the hull is built are copies of like elements' compounds, so a missing competing phase is likelier than usual.", "With spin–orbit coupling a gap in r²SCAN is usually too narrow, so it needn't be nearer the real one than the gap without.", "The magnetic orders were compared without spin–orbit coupling, which is strong on Ru, and can change which is lowest.", "r²SCAN can choose the wrong magnetic order, or give one to a crystal that really has none."], "caution": "The crystal's structure or ground state is in some doubt; see the notes after the results.", "values": {"curie_temperature_K": null}, "structure": {"cell": {"a": 8.452}, "sites": [["Ba", "8c", 0.25, 0.25, 0.25], ["Cm", "4a", 0, 0, 0], ["Ru", "4b", 0.5, 0.5, 0.5], ["O", "24e", 0.2682, 0, 0]], "relaxed_in": "r²SCAN", "starting_structure": "a guess, made by putting other elements into another crystal's structure, with its cell estimated from like compounds, by learned potentials and a fit to DFT's volumes"}, "ground_state": {"method": "r²SCAN", "program": "dft", "energy_above_hull_meV_per_atom": 0, "magnetic_order": "ferrimagnetic"}, "notes_on_the_results": {"notes": ["Because of the f moments of Cm, none of the figures below is given as a value.", "In this calculation it is an insulator, with a gap of 0.42 eV. That is judged on a k-mesh, between whose points so narrow a gap may close. Its spins are Cm 6.74 and Ru 2.72 μB, with what they induce around them. The moment on O (0.10 μB) counts as induced, and not as a spin. Spin–orbit coupling is left out, and the functional describes the f moments of Cm badly, so what follows may be far from the truth.", "The chief couplings in meV, each with the first atom's number of such neighbours and how their spins lie: Cm–Ru −18.5 (6 at 4.23 Å, opposed); Cm–Cm +0.38 (12 at 5.98 Å, parallel); Ru–Ru −5.5 (12 at 5.98 Å, parallel). They are chosen by strength, number and nearness, and the strongest left out is Ru–Ru +1.0 (6 at 8.45 Å, parallel).", "All of one atom's couplings add up to: Cm +119, Ru +50.1 meV. In such a sum each counts as positive where it favours this order. The model fades them out between 7 and 14 Å, and each sum is of the faded ones, though the chief couplings are given whole. In the model, parallel spins lie 111 meV per spin above this order, with the structure held.", "In the model this order is stable against every small turn, so no spiral, canting or other order lies lower.", "In a classical Monte Carlo (UppASD) it orders at 223 K, against 346 K in mean field. The Curie–Weiss temperature is −305 K for these classical spins. In a ferrimagnet the Curie–Weiss temperature describes only the susceptibility far above the transition, and says little about the transition itself.", "Magnons, by UppASD's linear spin-wave theory without anisotropy: their band is 49 meV wide, and the stiffness D of ħω = Dq² is 189 meV Å². That is an exchange stiffness A of 2.0 pJ/m.", "With the same couplings, quantum spins that all had one S would have mean-field and Curie–Weiss temperatures (S + 1)/S times as large as these classical ones. But the model's moments differ in size, and if the real spins do too, no such factor holds.", "The remaining notes are on the crystal's structure and ground state.", "Without a U, the gap in r²SCAN of a compound with moments on an open d shell can be several times too narrow."]}, "run_times": {"this_property": ["r²SCAN single point (10 atoms, 5×5×5 k-mesh, spin-polarised, light settings): 19 s on 4 vCPUs (Intel Xeon).", "r²SCAN single point with exchange couplings (10 atoms, 6×6×6 k-mesh, spin-polarised): 96 s on 16 vCPUs (Intel Xeon).", "UppASD, classical Heisenberg Monte Carlo temperature scan with the model's ground state and spin waves (2 spins and 146 couplings per cell, supercells of some thousands of spins): 23 s on 16 vCPUs (AMD EPYC).", "Together these used 33 vCPU-minutes."]}}